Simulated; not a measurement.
{"series": "Defects on a site of O in bixbyite Y2O3, at the charge 0", "what_changes": "the guest", "about": "These values are gathered from the members' own records, and the series may have further members that aren't given here. A pair of members is compared in the methods that have both. The methods disagree on it if two put it in opposite orders, each by more than any stated margin, and it's otherwise too close to tell if one is within that margin. Signs are counted likewise. A percentage is null where the mean size is within the margin. Agreement between methods doesn't show that they're right.", "quantities": [{"quantity": "the relaxation volume, in Å³", "methods_and_checks": ["Plane-wave PAW DFT, from supercells' stresses, with each method on its own lattice. Against measurements, and as a share of their mean size, HSE06 missed the volumes of 12 dopants in Si, Ge, GaAs and diamond by 20% on average, the pressure shifts of 16 levels in Si, Ge, GaAs and InP by 19%, and the traceless dipoles of 6 defects in Si and diamond by 26%, with every clear sign right. Most of those levels' shifts are largely the band's own. No other host was checked, and so no oxide or nitride."], "members": [{"member": "Cl on a site of O", "HSE06": 14.0, "DD-r²SCAN": 13.8, "r²SCAN": 14.0}, {"member": "N on a site of O", "HSE06": 2.9, "DD-r²SCAN": 3.0, "r²SCAN": 2.8}, {"member": "a vacancy of O", "HSE06": 1.4, "DD-r²SCAN": 1.5, "r²SCAN": 1.5}], "agreement": {"margin": 0.7, "all methods": {"on_each_member's_sign": {"agree": 3, "disagree": 0}, "on_each_pair's_order": {"agree": 3, "disagree": 0}}, "DD-r²SCAN against HSE06": {"on_each_member's_sign": {"agree": 3, "disagree": 0}, "on_each_pair's_order": {"agree": 3, "disagree": 0}, "mean_difference": 0.0, "mean_absolute_difference_as_percent_of_the_mean_size": 2.2, "mean_absolute_difference_in_changes_between_members_as_percent_of_their_mean_size": 2.4}, "r²SCAN against HSE06": {"on_each_member's_sign": {"agree": 3, "disagree": 0}, "on_each_pair's_order": {"agree": 3, "disagree": 0}, "mean_difference": 0.0, "mean_absolute_difference_as_percent_of_the_mean_size": 1.1, "mean_absolute_difference_in_changes_between_members_as_percent_of_their_mean_size": 1.6}}}]}